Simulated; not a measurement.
{"formula": "Nb6AuAl", "space_group": "Pm-3", "property": "magnetic ordering temperature, exchange couplings and magnons", "method": {"name": "r²SCAN linear response, with a classical Monte Carlo", "program": "The DFT code and UppASD 6.0.2"}, "notes": ["The spins are turned slightly, with all the electrons free to relax, and the energy is mapped on E = −Σ J e·e over pairs of unit vectors, so a positive J favours parallel spins.", "The Curie–Weiss temperature is much rougher than an ordering temperature, and can have the wrong sign where couplings compete.", "A coupling's neighbours are the number of such pairs that an atom of its first site has, on average.", "The values leave out spin–orbit coupling."], "caution": "Some of these results are doubtful; see the notes after them.", "values": {"curie_temperature_K": 60, "mean_field_temperature_K": 68, "curie_weiss_temperature_K": 68, "model_keeps_the_order": true, "magnon_bandwidth_meV": 159, "mean_spins_with_what_they_induce_μB": {"Nb": 0.32}, "chief_couplings": [{"pair": "Nb–Nb", "distance_Å": 2.59, "neighbours": 1, "J_meV": -2.72}, {"pair": "Nb–Nb", "distance_Å": 2.61, "neighbours": 1, "J_meV": 0.27}, {"pair": "Nb–Nb", "distance_Å": 3.19, "neighbours": 8, "J_meV": 0.2}, {"pair": "Nb–Nb", "distance_Å": 4.87, "neighbours": 8, "J_meV": 0.46}, {"pair": "Nb–Nb", "distance_Å": 4.87, "neighbours": 8, "J_meV": 0.28}, {"pair": "Nb–Nb", "distance_Å": 5.2, "neighbours": 2, "J_meV": 0.7}, {"pair": "Nb–Nb", "distance_Å": 5.2, "neighbours": 2, "J_meV": 0.3}, {"pair": "Nb–Nb", "distance_Å": 5.2, "neighbours": 2, "J_meV": -0.16}, {"pair": "Nb–Nb", "distance_Å": 5.82, "neighbours": 2, "J_meV": 1.34}, {"pair": "Nb–Nb", "distance_Å": 5.82, "neighbours": 6, "J_meV": 0.51}, {"pair": "Nb–Nb", "distance_Å": 6.1, "neighbours": 8, "J_meV": 0.44}, {"pair": "Nb–Nb", "distance_Å": 7.8, "neighbours": 1, "J_meV": 0.61}, {"pair": "Nb–Nb", "distance_Å": 7.8, "neighbours": 9, "J_meV": 0.0}]}, "structure": {"cell": {"a": 5.202}, "sites": [["Nb", "6f", 0.2512, 0, 0.5], ["Au", "1a", 0, 0, 0], ["Al", "1b", 0.5, 0.5, 0.5]], "relaxed_in": "r²SCAN", "starting_structure": "a guess, made by putting other elements into another crystal's structure, and relaxing or resizing it with learned potentials"}, "ground_state": {"method": "r²SCAN", "program": "dft", "energy_above_hull_meV_per_atom": 20, "magnetic_order": "ferromagnetic", "kind_of_order_is_decided_in_this_method": false}, "notes_on_the_results": {"notes": ["No d or f shell in it has a moment of over 0.25 μB, so the model takes the atoms with the largest moments for its spins. Such moments needn't act as rigid spins, so its temperatures may be far off.", "In this calculation it is a metal. The moment on Au (0.12 μB) counts as induced, and not as a spin. Induced moments are by Hirshfeld's partitioning.", "All of one atom's couplings add up to: Nb +17.5 meV. The model fades them out between 12 and 24 Å, and each sum is of the faded ones, though the chief couplings are given whole.", "In the model this order is stable against every small turn, so no spiral, canting or other order lies lower.", "Moments this small change their size as they turn, which the model leaves out, so the temperatures may be wrong by a factor of two or more. Couplings that oppose this order cancel 32% of those that favour it. The Monte Carlo's figure is sensitive to errors in that share.", "The magnons are from linear spin-wave theory without anisotropy, and the stiffness D of ħω = Dq² is 417 meV Å². That is an exchange stiffness A of 2.3 pJ/m. But the long waves depend too much on distant couplings for that to be given as a value. The higher magnons would be broadened by the electrons' spin flips. The model holds these small moments at a fixed size, so its magnons may be far off.", "The response is on a k-mesh of 686 points, with a smearing of 0.1 eV.", "A metal's distant couplings converge slowly. In our test on 142 metals of up to 16 atoms, by the force theorem, a k-mesh 1.5 times as fine, with the couplings faded out by 36 Å, changed the mean-field temperature by a median 1%. It changed those stiffnesses and magnon speeds that we would give as values by a median 3%, and one in ten by over 14%, and it reversed the order's stability against small turns in 9 of the metals.", "The remaining notes are on the crystal's structure and ground state.", "The magnetic order is undecided, since the lowest states are too close to rank with confidence. DFT often gives a metal weak moments that the real one lacks, so this one's may not be real."]}, "run_times": {"this_property": ["r²SCAN single point (8 atoms, 5×5×5 k-mesh, spin-polarised, light settings): 9 s on 4 vCPUs (AMD EPYC).", "r²SCAN single point with exchange couplings (8 atoms, 686 k-points, spin-polarised): 4.9 min on 8 vCPUs (Intel Xeon).", "UppASD, classical Heisenberg Monte Carlo temperature scan with the model's ground state and spin waves (6 spins and 7,410 couplings per cell, supercells of some thousands of spins): 6.2 min on 4 vCPUs (Intel Xeon).", "Together these used 64 vCPU-minutes."]}}